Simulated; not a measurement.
{"formula": "TlPTeO5", "space_group": "P-1", "property": "band gap", "method": {"name": "HSE06, without phonons or spin–orbit coupling, but for the values that name the coupling", "program": "dft", "known_error": "In our tests on crystals other than halides to which it gave 4 to 6 eV, HSE06 missed 14 measured band gaps by 0.4 eV on average, nearly always too narrow, and 28 edges of absorption by as much, either way."}, "notes": ["HSE06's band edges were sought on its k-mesh, at points where the ground state's bands lie at or near their edges, and where its own levels pointed to a narrower gap. So a place that symmetry doesn't fix is usually taken from those bands, and is only rough.", "The change that spin–orbit coupling makes to the gap is from HSE06 made self-consistent with it.", "Coordinates of k are in the reciprocal axes of the conventional cell."], "values": {"band_gap_eV": 4.65, "gap_type": "indirect", "valence_top_at": "zone-boundary point k = (0, 0.5, −0.5)", "conduction_bottom_at": "near k = (0.29, −0.3, 0.56)", "least_direct_gap_eV": 4.84, "least_direct_gap_at": "near k = (0.22, −0.23, 0.51)", "band_gap_with_spin_orbit_eV": 4.58, "least_direct_gap_with_spin_orbit_eV": 4.77}, "structure": {"cell": {"a": 6.541, "b": 6.898, "c": 7.413, "alpha": 115.97, "beta": 101.5, "gamma": 106.4}, "sites": [["Tl", "2i", 0.1489, 0.3199, 0.332], ["P", "2i", 0.1453, 0.3304, 0.8179], ["Te", "2i", 0.433, 0.8506, 0.245], ["O", "2i", 0.0912, 0.8155, 0.1949], ["O", "2i", 0.1424, 0.4873, 0.7274], ["O", "2i", 0.2366, 0.1434, 0.7039], ["O", "2i", 0.3037, 0.4838, 0.0655], ["O", "2i", 0.4343, 0.8003, 0.4775]], "relaxed_in": "r²SCAN", "starting_structure": "a guess, made by putting other elements into another crystal's structure, and relaxing or resizing it with learned potentials"}, "ground_state": {"method": "r²SCAN", "program": "dft", "energy_above_hull_meV_per_atom": 0, "band_gap_eV": 3.92, "band_gap_with_spin_orbit_eV": 3.85, "magnetic_order": "none"}, "run_times": {"this_property": ["HSE06 single point with band energies, 2 runs (16 atoms): 23 s (18 k-points, bands at 5 k-points) and 25 s (3×3×3 k-mesh, bands at 12 k-points) on 16 vCPUs (Intel Xeon).", "HSE06+SOC single point with band energies (16 atoms, 18 k-points, bands at 5 k-points): 4.0 min on 16 vCPUs (Intel Xeon).", "Together these used 78 vCPU-minutes."]}}